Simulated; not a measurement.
{"series": "Ordered monolayers: R = phenyl; bare Ta(110); 4.35 molecules per nm²", "what_changes": "the head", "about": "These values are gathered from the members' own records, and the series may have further members that aren't given here. A pair of members is compared in the methods that have both. The methods disagree on it if two put it in opposite orders, each by more than any stated margin, and it's otherwise too close to tell if one is within that margin. Signs are counted likewise. A percentage is null where the mean size is within the margin. Agreement between methods doesn't show that they're right.", "quantities": [{"quantity": "the energy of the equation, per molecule, in eV", "methods_and_checks": ["Plane-wave PAW DFT in VASP 6.6.1, at 0 K with no vibrations. rev-vdW-DF2 relaxed the structures, and r²SCAN+rVV10, optB88-vdW and BEEF-vdW are single points on those. These calculations missed our marks against measured monolayers, as their changes of work function are off by 69 to 87%, mostly too negative, and their energies are unchecked. A second, harder search of 55 random layers found a packing over 0.1 eV lower for 3 of them, by up to 0.3 eV (16%). It moved their changes of work function, which depend strongly on the packing, by about 0.14 eV (12%) on average, and by up to 1.6 eV."], "members": [{"member": "R–COOH → RCOO* + ½ H₂", "note": "A carboxylate has bent over, and binds through its carbon too, with two single C–O bonds. Its dipole is unlike the upright form's.", "rev-vdW-DF2": -3.61, "r²SCAN+rVV10": -4.03, "optB88-vdW": -3.75, "BEEF-vdW": -2.97}, {"member": "R–C≡CH → RCC* + ½ H₂", "rev-vdW-DF2": -4.23, "r²SCAN+rVV10": -4.67, "optB88-vdW": -4.2, "BEEF-vdW": -3.76}, {"member": "R–NH₂ → RNH₂*", "note": "Not every molecule has a bond to the face, going by distances. A ring has leant over, and binds the metal through its own carbons, so its values are unlike an upright layer's, which in BEEF-vdW is often the lower.", "rev-vdW-DF2": -1.8, "r²SCAN+rVV10": -2.04, "optB88-vdW": -1.78, "BEEF-vdW": -1.25}, {"member": "R–OH → RO* + ½ H₂", "note": "A ring has leant over, and binds the metal through its own carbons, so its values are unlike an upright layer's, which in BEEF-vdW is often the lower.", "rev-vdW-DF2": -2.72, "r²SCAN+rVV10": -3.09, "optB88-vdW": -2.68, "BEEF-vdW": -1.94}, {"member": "R–PO(OH)₂ → RPO₃* + H₂", "rev-vdW-DF2": -4.24, "r²SCAN+rVV10": -4.61, "optB88-vdW": -4.54, "BEEF-vdW": -3.86}, {"member": "R–PO(OH)₂ → RPO₃H* + ½ H₂", "note": "A ring has leant over, and binds the metal through its own carbons, so its values are unlike an upright layer's, which in BEEF-vdW is often the lower. A proton has passed between the cell's heads, which hold 0 and 2 acidic H, so the equation gives only their average form.", "rev-vdW-DF2": -3.61, "r²SCAN+rVV10": -4.08, "optB88-vdW": -3.64, "BEEF-vdW": -2.6}, {"member": "R–SH → RS* + ½ H₂", "rev-vdW-DF2": -3.07, "r²SCAN+rVV10": -3.39, "optB88-vdW": -3.11, "BEEF-vdW": -2.71}, {"member": "R–SO₃H → RSO₃* + ½ H₂", "note": "This layer is overcrowded: in rev-vdW-DF2 that of 3.72 per nm², at -3.60 eV a molecule, is lower even per area. A ring has leant over, and binds the metal through its own carbons, so its values are unlike an upright layer's, which in BEEF-vdW is often the lower.", "rev-vdW-DF2": -2.96, "r²SCAN+rVV10": -3.41, "optB88-vdW": -3.0, "BEEF-vdW": -2.05}], "agreement": {"margin": 0.1, "all methods": {"on_each_member's_sign": {"agree": 8, "disagree": 0}, "on_each_pair's_order": {"agree": 24, "disagree": 1, "too_close_to_tell": 3}}, "r²SCAN+rVV10 against rev-vdW-DF2": {"on_each_member's_sign": {"agree": 8, "disagree": 0}, "on_each_pair's_order": {"agree": 25, "disagree": 0, "too_close_to_tell": 3}, "mean_difference": -0.385, "mean_absolute_difference_as_percent_of_the_mean_size": 11.7, "mean_absolute_difference_in_changes_between_members_as_percent_of_their_mean_size": 9.3}, "optB88-vdW against rev-vdW-DF2": {"on_each_member's_sign": {"agree": 8, "disagree": 0}, "on_each_pair's_order": {"agree": 26, "disagree": 0, "too_close_to_tell": 2}, "mean_difference": -0.0575, "mean_absolute_difference_as_percent_of_the_mean_size": 2.4, "mean_absolute_difference_in_changes_between_members_as_percent_of_their_mean_size": 12.6}, "BEEF-vdW against rev-vdW-DF2": {"on_each_member's_sign": {"agree": 8, "disagree": 0}, "on_each_pair's_order": {"agree": 25, "disagree": 1, "too_close_to_tell": 2}, "mean_difference": 0.638, "mean_absolute_difference_as_percent_of_the_mean_size": 19.4, "mean_absolute_difference_in_changes_between_members_as_percent_of_their_mean_size": 30.3}}}, {"quantity": "the change of work function, in eV", "methods_and_checks": ["Plane-wave PAW DFT in VASP 6.6.1, at 0 K with no vibrations. rev-vdW-DF2 relaxed the structures, and r²SCAN+rVV10, optB88-vdW and BEEF-vdW are single points on those. These calculations missed our marks against measured monolayers, as their changes of work function are off by 69 to 87%, mostly too negative, and their energies are unchecked. A second, harder search of 55 random layers found a packing over 0.1 eV lower for 3 of them, by up to 0.3 eV (16%). It moved their changes of work function, which depend strongly on the packing, by about 0.14 eV (12%) on average, and by up to 1.6 eV."], "members": [{"member": "R–COOH → RCOO* + ½ H₂", "note": "A carboxylate has bent over, and binds through its carbon too, with two single C–O bonds. Its dipole is unlike the upright form's.", "rev-vdW-DF2": -1.16, "r²SCAN+rVV10": -1.29, "optB88-vdW": -1.09, "BEEF-vdW": -1.06}, {"member": "R–C≡CH → RCC* + ½ H₂", "rev-vdW-DF2": -0.8, "r²SCAN+rVV10": -0.89, "optB88-vdW": -0.75, "BEEF-vdW": -0.7}, {"member": "R–NH₂ → RNH₂*", "note": "Not every molecule has a bond to the face, going by distances. A ring has leant over, and binds the metal through its own carbons, so its values are unlike an upright layer's, which in BEEF-vdW is often the lower.", "rev-vdW-DF2": -2.35, "r²SCAN+rVV10": -2.55, "optB88-vdW": -2.32, "BEEF-vdW": -2.25}, {"member": "R–OH → RO* + ½ H₂", "note": "A ring has leant over, and binds the metal through its own carbons, so its values are unlike an upright layer's, which in BEEF-vdW is often the lower.", "rev-vdW-DF2": -1.9, "r²SCAN+rVV10": -2.07, "optB88-vdW": -1.85, "BEEF-vdW": -1.8}, {"member": "R–PO(OH)₂ → RPO₃* + H₂", "rev-vdW-DF2": -2.26, "r²SCAN+rVV10": -2.45, "optB88-vdW": -2.2, "BEEF-vdW": -2.16}, {"member": "R–PO(OH)₂ → RPO₃H* + ½ H₂", "note": "A ring has leant over, and binds the metal through its own carbons, so its values are unlike an upright layer's, which in BEEF-vdW is often the lower. A proton has passed between the cell's heads, which hold 0 and 2 acidic H, so the equation gives only their average form.", "rev-vdW-DF2": -1.2, "r²SCAN+rVV10": -1.37, "optB88-vdW": -1.15, "BEEF-vdW": -1.12}, {"member": "R–SH → RS* + ½ H₂", "rev-vdW-DF2": -2.09, "r²SCAN+rVV10": -2.29, "optB88-vdW": -2.05, "BEEF-vdW": -2.01}, {"member": "R–SO₃H → RSO₃* + ½ H₂", "note": "This layer is overcrowded: in rev-vdW-DF2 that of 3.72 per nm², at -3.60 eV a molecule, is lower even per area. A ring has leant over, and binds the metal through its own carbons, so its values are unlike an upright layer's, which in BEEF-vdW is often the lower.", "rev-vdW-DF2": -0.3, "r²SCAN+rVV10": -0.41, "optB88-vdW": -0.22, "BEEF-vdW": -0.17}], "agreement": {"margin": 0.3, "all methods": {"on_each_member's_sign": {"agree": 7, "disagree": 0, "too_close_to_tell": 1}, "on_each_pair's_order": {"agree": 23, "disagree": 0, "too_close_to_tell": 5}}, "r²SCAN+rVV10 against rev-vdW-DF2": {"on_each_member's_sign": {"agree": 7, "disagree": 0, "too_close_to_tell": 1}, "on_each_pair's_order": {"agree": 23, "disagree": 0, "too_close_to_tell": 5}, "mean_difference": -0.158, "mean_absolute_difference_as_percent_of_the_mean_size": 10.4, "mean_absolute_difference_in_changes_between_members_as_percent_of_their_mean_size": 5.6}, "optB88-vdW against rev-vdW-DF2": {"on_each_member's_sign": {"agree": 7, "disagree": 0, "too_close_to_tell": 1}, "on_each_pair's_order": {"agree": 23, "disagree": 0, "too_close_to_tell": 5}, "mean_difference": 0.0537, "mean_absolute_difference_as_percent_of_the_mean_size": 3.6, "mean_absolute_difference_in_changes_between_members_as_percent_of_their_mean_size": 2.1}, "BEEF-vdW against rev-vdW-DF2": {"on_each_member's_sign": {"agree": 7, "disagree": 0, "too_close_to_tell": 1}, "on_each_pair's_order": {"agree": 23, "disagree": 0, "too_close_to_tell": 5}, "mean_difference": 0.0987, "mean_absolute_difference_as_percent_of_the_mean_size": 6.6, "mean_absolute_difference_in_changes_between_members_as_percent_of_their_mean_size": 1.8}}}]}